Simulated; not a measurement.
{"property": "segregation of a dopant, solute or vacancy to a planar fault", "host": "GaP", "host_structure": "zinc-blende", "fault": "antiphase boundary on (1 1 0)", "guest": "interstitial Cu, at a charge of +1", "series": ["Interstitials at the antiphase boundary on (1 1 0) in zinc-blende GaP"], "definition": "A segregation energy is that of the cell with the guest at a site, less that with it at the reference, 8.7 Å from the fault's middle. A negative one means that the fault binds the guest. The two elements change places across the boundary, so that as built like atoms bond, as many of each. As the clean fault relaxed, its two sides moved 0.4 Å sideways from the ideal structure's. The cell has a uniform background of opposite charge, and no free carriers. The record is for this charge alone, which needn't be the stable one.", "method": "r²SCAN in VASP 6.6.1, with plane waves and PAW, in a fixed periodic cell of 216 sites, in which the faults lie 17 Å apart and the guest 10.9 Å from its images. The learned potential PET-MAD, which knows no charge, relaxed 39 starts, in the empty spheres and bonds near the fault and far from it. r²SCAN relaxed every atom from 22 starts, among them the potential's lowest forms, shaken and without symmetry. It took the PAW files P, Ga and Cu, and our own optimiser moved the atoms. Any Bader charges are critic2's, on VASP's grid, and any moments are within the PAW spheres. The plane waves had a cutoff of 370 eV, with Gaussian smearing of 0.01 eV, and energies are taken to zero width. The k-mesh was 2×2×1, shifted off Γ. Each final structure was run with and without spin, unless it had closed shells and a gap of over 0.4 eV, and the lower state kept. HSE06 and PBEsol repeated the main sites as single points on r²SCAN's structures, at 370 and 370 eV. The structures were scaled by 1.001 for PBEsol, which brings the pure host to that functional's own volume. HSE06 began from r²SCAN's spin, at the one k-point (¼, ¼, ¼) and with a coarser grid for the orbitals, and its energies add r²SCAN's change from those to its own mesh and grid. There is no spin–orbit coupling, and no vibration or temperature. Neighbours are listed out to 2.89 Å, or to 1.22 times the nearest one's distance if that is more. The clean fault's and the perfect crystal's values are from smaller cells, with their own meshes and cutoffs. VASP's warning BRMIX is harmless where it comes from starting a charged cell with neutral atoms' densities.", "known_errors": "No segregation energy has been checked against a measurement. Wider or longer cells moved ten guests' energies by 0.003 eV (3%) on average, and at most by 0.019. A search with about three times the starts, and harder shakes, changed one of 32 cases drawn at random by over 0.01 eV: an interstitial H, by 0.08. None of those guests had a lone pair. Any checks and tests that are quoted were made in another program, our DFT code, on like cells. On 33 cases in semiconductors, the two programs' segregation energies differed on average by 0.005 eV (2%) in r²SCAN and 0.004 (2%) in HSE06, and at most by 0.04 of 1.5 eV.", "segregation_energy_on_the_lowest_site_found_in_the_fault's_own_layers_eV": {"r2SCAN": -0.011, "HSE06": 0.037, "PBEsol": 0.029}, "agreement": "The methods disagree on the sign. They span 0.048, or 187% of their mean size.", "lowest_site_near_the_fault": {"height_ang": -4.89, "segregation_energy_eV": {"r2SCAN": -0.022, "HSE06": -0.023, "PBEsol": -0.023}}, "sites": [{"height_ang": 0.04, "segregation_energy_eV": {"r2SCAN": 0.378}, "r2SCAN": {"neighbours_ang": "2 P at 2.301, 2 P at 2.317, 1 Ga at 2.386, 1 Ga at 2.398", "bader_charge_e": 0.3, "gap_on_a_mesh_that_misses_the_band_edges_eV": 1.27}}, {"height_ang": -0.61, "segregation_energy_eV": {"r2SCAN": 0.194}, "r2SCAN": {"neighbours_ang": "1 P at 2.307, 2 Ga at 2.506, 2 Ga at 2.522, 1 P at 2.533, 1 Ga at 2.591", "bader_charge_e": 0.2, "gap_on_a_mesh_that_misses_the_band_edges_eV": 1.01}}, {"height_ang": 1.56, "segregation_energy_eV": {"r2SCAN": -0.011, "HSE06": 0.037, "PBEsol": 0.029}, "r2SCAN": {"neighbours_ang": "2 P at 2.312, 1 P at 2.324, 2 Ga at 2.508, 1 Ga at 2.627", "bader_charge_e": 0.3, "gap_on_a_mesh_that_misses_the_band_edges_eV": 1.23}}, {"height_ang": -2.89, "segregation_energy_eV": {"r2SCAN": 0.179}, "r2SCAN": {"neighbours_ang": "1 P at 2.270, 1 P at 2.294, 1 P at 2.313, 1 Ga at 2.469, 1 Ga at 2.488, 1 Ga at 2.517", "bader_charge_e": 0.3, "gap_on_a_mesh_that_misses_the_band_edges_eV": 1.25}}, {"height_ang": -2.96, "segregation_energy_eV": {"r2SCAN": 0.074}, "r2SCAN": {"neighbours_ang": "1 P at 2.341, 1 P at 2.350, 1 P at 2.375, 1 P at 2.484, 1 Ga at 2.694, 1 Ga at 2.773, 1 Ga at 2.785, 1 Ga at 2.847, 1 Ga at 2.860", "bader_charge_e": 0.3, "gap_on_a_mesh_that_misses_the_band_edges_eV": 1.12}}, {"height_ang": -4.89, "segregation_energy_eV": {"r2SCAN": -0.022, "HSE06": -0.023, "PBEsol": -0.023}, "r2SCAN": {"neighbours_ang": "1 P at 2.379, 1 P at 2.387, 1 P at 2.404, 1 P at 2.411, 1 Ga at 2.746, 1 Ga at 2.767, 2 Ga at 2.792, 1 Ga at 2.846, 1 Ga at 2.869", "bader_charge_e": 0.3, "gap_on_a_mesh_that_misses_the_band_edges_eV": 1.34}}, {"height_ang": -6.77, "segregation_energy_eV": {"r2SCAN": 0.012}, "r2SCAN": {"neighbours_ang": "1 P at 2.391, 2 P at 2.399, 1 P at 2.415, 2 Ga at 2.769, 2 Ga at 2.792, 1 Ga at 2.812, 1 Ga at 2.819", "bader_charge_e": 0.3, "gap_on_a_mesh_that_misses_the_band_edges_eV": 1.34}}, {"height_ang": 8.69, "role": "the reference", "stands_at_eV": 0.0, "r2SCAN": {"neighbours_ang": "1 P at 2.381, 1 P at 2.391, 1 P at 2.398, 1 P at 2.409, 1 Ga at 2.778, 1 Ga at 2.786, 3 Ga at 2.806, 1 Ga at 2.827", "bader_charge_e": 0.3, "gap_on_a_mesh_that_misses_the_band_edges_eV": 1.42}}], "clean_fault_r2SCAN": {"energy_mJ_per_m2": 569, "expansion_along_the_normal_ang": 0.016, "volume_for_each_site_ang3": 20.44}, "perfect_crystal_r2SCAN": {"space_group": "F-43m (216)", "unstrained_cell_to_which_the_indices_refer": {"a_ang": 5.466, "b_ang": 5.466, "c_ang": 5.466, "alpha": 90.0, "beta": 90.0, "gamma": 90.0}, "bulk_modulus_at_fixed_shape_and_sites_GPa": 91, "unstrained_gap_on_its_own_denser_mesh_eV": 1.9}, "structures_r2SCAN": {"about": "The atoms are those nearest the guest, in Å from it, with z along the fault's normal.", "cell_ang": [[0.0, 10.933, 0.0], [-11.596, 0.0, 0.0], [0.0, 0.0, 34.819]], "at_a_height_of_1.56_ang": ["Cu 0.000 0.000 0.000", "P 1.965 1.035 -0.644", "P -1.966 1.035 -0.644", "P -0.001 -1.833 1.429", "Ga 2.021 -0.448 1.413", "Ga -2.023 -0.448 1.413", "Ga -0.001 2.537 -0.679", "Ga 0.000 -1.446 -2.523", "Ga -0.001 -3.008 -0.642", "P 1.954 -0.040 -2.584", "P -1.955 -0.040 -2.584", "P 1.941 0.977 3.285", "P -1.943 0.977 3.285", "P -0.001 3.697 1.373", "Ga -0.001 2.336 3.298"], "at_the_reference": ["Cu 0.000 0.000 0.000", "P -0.018 -1.374 -1.944", "P 1.943 1.394 0.015", "P -0.017 -1.370 1.967", "P -1.968 1.389 0.015", "Ga -0.017 -2.778 0.013", "Ga 1.958 0.013 -1.982", "Ga -0.015 2.805 0.015", "Ga 1.958 0.015 2.010", "Ga -1.991 0.012 -1.980", "Ga -1.989 0.013 2.008"]}, "run_times": ["r²SCAN relaxation of the perfect crystal, in VASP (2 atoms): 101 s on 16 vCPUs (AMD EPYC).", "a search of a boundary's structures on the learned potential PET-MAD (36 atoms): 53 s on 16 vCPUs (AMD EPYC).", "r²SCAN relaxation of a fault, with single points of it and of the perfect crystal, in VASP (36 atoms): 2,203 s on 32 vCPUs (AMD EPYC).", "a search of a guest's sites and forms on the learned potential PET-MAD (216 atoms): 250 s on 16 vCPUs (Intel Xeon).", "r²SCAN runs of the wide cell without a guest, in VASP, 2 runs (216 atoms): 470 to 2,933 s each on 32 vCPUs (AMD EPYC).", "r²SCAN relaxation and single point of a guest at one site, in VASP, 22 runs (217 atoms): 3,756 to 10,962 s each on 32 vCPUs (AMD EPYC, Intel Xeon).", "HSE06 single points on r²SCAN's structures, in VASP, 3 runs (217 atoms): 2,895 to 3,801 s each on 32 vCPUs (AMD EPYC).", "PBEsol search for the perfect crystal's volume, in VASP (2 atoms): 11 s on 16 vCPUs (AMD EPYC).", "PBEsol single points on r²SCAN's structures, in VASP, 3 runs (217 atoms): 505 to 563 s each on 32 vCPUs (AMD EPYC, Intel Xeon)."]}